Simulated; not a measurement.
{"formula": "InGeF7", "space_group": "P2_1", "property": "Bader charges", "method": {"name": "r²SCAN, with Bader's analysis of the density", "program": "our DFT code", "known_error": "In our tests on over 100 crystals, our DFT code's and VASP's mean charges of an element differed by 0.01 e in the median, and by about 0.3 e at most, in perchlorates, where our DFT code's match a calculation with all the electrons."}, "notes": ["A Bader charge is not an oxidation state: in a salt it's usually smaller, and in an alloy it also counts how the atoms share the space.", "Our own script averages the atoms' charges, and gives any maximum of the density on a bond between two like atoms of a non-metal or metalloid to those atoms.", "The remaining notes are on the crystal's structure and ground state.", "The gap of a halide in r²SCAN is typically 25 to 35% too narrow, by our tests."], "values": {"mean_charges_e": {"In": 2.31, "Ge": 2.84, "F": -0.73}, "mean_basin_volumes_Å3": {"In": 10.7, "Ge": 5.4, "F": 13.2}}, "structure": {"cell": {"a": 5.518, "b": 5.256, "c": 7.898, "beta": 106.35}, "sites": [["In", "2a", 0.1353, 0, 0.2013], ["Ge", "2a", 0.3346, 0.0118, 0.7276], ["F", "2a", 0.0542, 0.209, 0.6897], ["F", "2a", 0.0547, 0.7069, 0.0152], ["F", "2a", 0.144, 0.727, 0.7075], ["F", "2a", 0.2837, 0.0098, 0.4925], ["F", "2a", 0.3962, 0.0305, 0.9561], ["F", "2a", 0.3806, 0.3248, 0.2533], ["F", "2a", 0.484, 0.8016, 0.273]], "relaxed_in": "r²SCAN", "starting_structure": "a guess, made by putting other elements into another crystal's structure, and relaxing or resizing it with learned potentials"}, "ground_state": {"method": "r²SCAN", "program": "our DFT code", "energy_above_hull_meV_per_atom": 0, "magnetic_order": "none"}, "run_times": {"this_property": ["Our DFT code, r²SCAN single point with Bader charges (18 atoms, 180 k-points): 13 s on 16 vCPUs (AMD EPYC)."]}}